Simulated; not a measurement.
{"film": "amorphous In–Zn oxide (In:Zn = 5:1)", "defect": "one added F", "series": "Added F atoms in amorphous In–Zn oxide (In:Zn = 5:1), from site to site", "method": "Plane-wave PAW DFT in our DFT code, at the one k-point (¼, ¼, ¼) and at the film's own fixed lattice. r²SCAN found the structures, with the middle of a smooth cutoff at 330 eV in the searches and then at 540 eV. HSE06, DD-PBE0 and HISS are single points at those structures, at 510 eV. DD-PBE0 has 1/ε∞ = 0.244 of exact exchange, by the film's calculated ε∞, and HISS is a double range-separated hybrid. An even number of electrons was relaxed without spin, and then tested for a lower magnetic state in r²SCAN, but not in the hybrids. \"HSE06, relaxed\" is no single point, but has each structure converged again in HSE06. At each charge DFT relaxed starting structures about the site. Where a first round of those gave a form of the wanted sort, with an even number of electrons, a learned potential proposed more. The lowest form of that sort was taken, which needn't be the lowest in the cell. Where hops were searched, it then settled, step by step, into any lower minimum that it reaches with its charge kept, either over less than 0.2 eV or, if that minimum is no hop away, by a way no higher than its lowest hop. The film wasn't annealed about it. Only the ion F⁻ was searched, between the film's atoms or in the place of an O that it pushes out. The first starts lay within about 3.5 Å of the chosen O, and were followed wherever they relaxed to. A hop moves the defect by over 1.5 Å, or changes which anions are bonded to each other. It keeps its charge all the way, and in r²SCAN has a barrier back of at least 0.15 eV. Ways on which the charge leaves for a band weren't aimed at, and don't count. A move of under 2.5 Å counts only if the ion both loses a metal and gains one. Changing places with an O was hardly searched. A hop may only cross the void that it's in, and leaving that can take several times as much, so the lowest doesn't show how mobile it is. A hop's barrier is r²SCAN's highest saddle over the start, with no zero-point energy or correction for images. Where it has several, those within 0.1 eV of that one were tested too, and some lower ones, as where its prefactor is large. Its rate adds the waiting time over any of them that lengthens the wait by a quarter or more in some method. An untested one may still be the slowest. A rate is along that one way, and counts no time in any minimum but the start. A hop's end may fall further. A single hop may be undone, so these aren't the activation energies of diffusion. Climbing-image nudged elastic bands (NEBs) ran towards the likeliest neighbouring minima. A saddle was sought at each hump, and any that converged was relaxed down both sides, until saddles, or NEBs with no hump, joined the two ends, or a few rounds had run. The lowest hops found are given, with each sort of end in turn. Rates are from harmonic transition-state theory with quantum modes and no thermal expansion, times Skodje and Truhlar's tunnelling factor for a parabolic barrier. A prefactor is one saddle's rate divided by exp(−barrier/kT), so it includes the zero-point energy, which the barrier leaves out. Every method's rate has r²SCAN's prefactor, in which any other mode within 15 cm⁻¹ of zero counts as 15. The modes are the whole cell's, at the lower cutoff. Structures and charges are r²SCAN's. A way that was still unjoined after a few rounds of NEBs was dropped, unless those put it under every joined hop, in which case more were run. In, Ga and Zn count as bonded to O, F or N within 2.65, 2.35 and 2.5 Å, and to Cl within 0.35 more. Two anions are bonded within 2.1 Å, or 2.3 with Cl. A metal's count of O leaves out an added O₂. Its bond to O is broken or made if it passes that length by 0.15 Å on both sides.", "film's_making": "The film is modelled by 7 cubic, periodic and stoichiometric cells of 174 atoms, with no surface and no hydrogen of their own. A learned potential cooled each from a melt, at 30 K/ps from 1,900 to 700 K, at no pressure. Most compositions were cooled more slowly, but those like this one then tend to crystallise. 1 more of this film's cells was dropped for beginning to crystallise. r²SCAN relaxed the cells to zero pressure, though a cube keeps a shear stress of about 1 GPa, and aged them: it put a vacancy (neutral, and +2) or a proton at each O, or a hydride beside each metal atom, relaxed, undid that and relaxed again, and kept any form that was over 0.04 eV lower with no O–O or metal–metal bond. A wider search can still find lower ones. A sputtered or ALD film isn't made so, and its structure may differ.", "known_errors": "At 14 sites of seven such defects in two compositions, r²SCAN's search was repeated with about twice the starts and paths. Two, of F and Cl in an O's place, found lower starts and hadn't ended. Of the others' 14 lowest barriers, eight stayed within 0.05 eV, and six fell, by 3 to 23%, so a lower hop is often missed. Converged again in cells four times as large, in r²SCAN at the lower cutoff, 13 barriers moved by 0.06 eV (root mean square; 4% of their mean), and one of them by about 20%. Another, which moves 26 atoms, didn't converge there. At the same structures, 94 r²SCAN barriers, none of them O₂'s, differed in VASP by 0.05 eV (root mean square; 4% of their mean), and the oxide ion's by 9%. Against the RPA at the same structures, 131 barriers of F, Cl, N₂ and the oxide ion differed by 8% in r²SCAN, 4% in HSE06, 5% in DD-PBE0 and 14% in HISS (root mean squares, over their mean of 1.3 eV). These defects' prefactors weren't tested, and nor was the harmonic approximation.", "lab_check": "We know of no measured barrier or rate that is surely this defect's, so these values are unchecked.", "cell": {"atoms": "In60 Zn12 O102", "side_Å": 13.26, "film's_density_g/cm³": 6.63}, "site": "cell 7, site 101, an O that was chosen at random, apart from its cell's others", "charges": [{"charge": "−1", "start": {"it_is": "a fluoride ion", "its_anions": [{"atom": "F", "its_metals_(and_how_many_O_each_has)": "In at 2.19 Å (5 O), In at 2.25 Å (5 O), In at 2.34 Å (5 O)", "Bader_charge_e": -0.8}]}, "search": "21 relaxations at neighbouring places, 23 NEBs and 30 saddles, some of which may be the same", "hops": [{"hop": "F moves to another place", "its_move_Å": 4.91, "its_metals": {"kept": "none", "lost": "In3", "gained": "In3"}, "saddles_on_the_way": 1, "film's_change": {"furthest_move": "F by 4.91 Å", "move_over_0.5_Å": "1 F, 3 O and 1 In", "bonds_broken": "1 In–O", "bonds_made": "3 In–O and 1 Zn–O"}, "saddle": {"its_unstable_mode_moves_most": "F", "its_anions": [{"atom": "F", "its_metals_(and_how_many_O_each_has)": "In at 2.24 Å (5 O), In at 2.45 Å (5 O)", "Bader_charge_e": -0.81}], "atoms_within_3.5_Å_of_the_moving_F_xyz": "F 0.00 0.00 0.00; In -1.36 -1.30 1.21; In 1.37 -0.47 1.98; O 0.56 -2.19 1.14; O 0.03 -0.43 -2.54; O -0.54 0.03 2.65; O 2.09 1.35 1.21; O -1.79 2.08 0.42; In 2.06 0.00 -1.94; In -0.80 1.51 -2.27; O -2.36 -1.73 -0.55; O 1.18 1.99 -1.92; In -0.98 -2.20 -2.17; In -3.41 0.76 -0.17", "imaginary_wavenumber_cm⁻¹": 59}, "end": {"it_is": "a fluoride ion", "its_anions": [{"atom": "F", "its_metals_(and_how_many_O_each_has)": "In at 2.23 Å (5 O), In at 2.31 Å (5 O), In at 2.31 Å (4 O)", "Bader_charge_e": -0.81}]}, "end_over_the_start_eV": {"r²SCAN": -0.02, "HSE06": 0.01, "DD-PBE0": 0.01, "HISS": 0.09}, "barrier_eV": {"r²SCAN": 1.06, "HSE06": 1.07, "DD-PBE0": 1.07, "HISS": 1.12, "HSE06, relaxed": 1.08}, "barrier's_range_across_methods": {"eV": 0.06, "percent_of_their_mean": 6}, "zero-point_change_eV": 0.0, "rates": {"100 °C": {"prefactor_THz": 5.3, "log10_of_the_rate_per_second": {"r²SCAN": -1.6, "HSE06": -1.7, "DD-PBE0": -1.7, "HISS": -2.4, "HSE06, relaxed": -1.8}, "range_in_decades": 0.8}, "250 °C": {"prefactor_THz": 5.5, "log10_of_the_rate_per_second": {"r²SCAN": 2.6, "HSE06": 2.4, "DD-PBE0": 2.4, "HISS": 2.0, "HSE06, relaxed": 2.4}, "range_in_decades": 0.6}, "400 °C": {"prefactor_THz": 5.6, "log10_of_the_rate_per_second": {"r²SCAN": 4.8, "HSE06": 4.7, "DD-PBE0": 4.7, "HISS": 4.4, "HSE06, relaxed": 4.7}, "range_in_decades": 0.4}}, "notes": ["At the end, relaxing in HSE06 led to another structure, with a move of 0.7 Å, so that has no value."]}, {"hop": "F moves to another place", "its_move_Å": 3.29, "its_metals": {"kept": "In", "lost": "In2", "gained": "In2Zn"}, "saddles_on_the_way": 2, "film's_change": {"furthest_move": "F by 3.29 Å", "move_over_0.5_Å": "1 F and 1 O", "bonds_broken": "1 Zn–O", "bonds_made": "1 In–O and 1 Zn–O"}, "saddle": {"its_unstable_mode_moves_most": "F", "its_anions": [{"atom": "F", "its_metals_(and_how_many_O_each_has)": "Zn at 1.97 Å (3 O), In at 2.16 Å (5 O), In at 2.24 Å (5 O)", "Bader_charge_e": -0.79}], "atoms_within_3.5_Å_of_the_moving_F_xyz": "F 0.00 0.00 0.00; Zn 1.90 0.54 0.03; In -1.09 1.86 0.16; In -1.68 -1.47 -0.21; O -2.25 0.36 -0.98; O 1.14 2.12 0.67; O 0.10 -2.46 -0.71; O -0.71 -1.83 1.85; O 2.71 -1.00 0.62; In 1.08 -2.63 1.10; O -2.55 0.37 2.13; O 2.58 1.47 -1.62", "imaginary_wavenumber_cm⁻¹": 54}, "end": {"it_is": "a fluoride ion", "its_anions": [{"atom": "F", "its_metals_(and_how_many_O_each_has)": "In at 2.11 Å (5 O), In at 2.33 Å (5 O), Zn at 2.41 Å (4 O), In at 2.55 Å (5 O)", "Bader_charge_e": -0.81}]}, "end_over_the_start_eV": {"r²SCAN": 1.11, "HSE06": 1.21, "DD-PBE0": 1.2, "HISS": 1.39, "HSE06, relaxed": 1.2}, "barrier_eV": {"r²SCAN": 1.45, "HSE06": 1.59, "DD-PBE0": 1.59, "HISS": 1.8, "HSE06, relaxed": 1.58}, "barrier's_range_across_methods": {"eV": 0.35, "percent_of_their_mean": 22}, "zero-point_change_eV": -0.06, "rates": {"100 °C": {"prefactor_THz": 1800.0, "log10_of_the_rate_per_second": {"r²SCAN": -4.3, "HSE06": -6.3, "DD-PBE0": -6.2, "HISS": -9.0, "HSE06, relaxed": -6.1}, "range_in_decades": 4.7}, "250 °C": {"prefactor_THz": 1600.0, "log10_of_the_rate_per_second": {"r²SCAN": 1.2, "HSE06": -0.2, "DD-PBE0": -0.1, "HISS": -2.1, "HSE06, relaxed": 0.0}, "range_in_decades": 3.4}, "400 °C": {"prefactor_THz": 1500.0, "log10_of_the_rate_per_second": {"r²SCAN": 4.3, "HSE06": 3.2, "DD-PBE0": 3.3, "HISS": 1.7, "HSE06, relaxed": 3.4}, "range_in_decades": 2.6}}, "notes": ["Its prefactor is unusually large, as the modes are much softer at the saddle. The harmonic rate may be too high, or another of its saddles may limit it."]}], "barriers_of_the_other_hops_that_were_found,_in_r²SCAN_at_the_lower_cutoff_eV": [1.48, 1.89, 1.99, 2.58], "notes": ["r²SCAN's search also met a minimum 0.37 eV under the start, with the defect 4.7 Å away and 11 of the atoms moved by over 0.5 Å."]}], "note_on_the_runs": "A run of rough relaxations has up to four, with the time of all and the steps of the longest.", "run_times": ["rough r²SCAN relaxations of a search, in our DFT code, 6 runs (175 atoms): 152 to 1,795 s each on 4 vCPUs (AMD EPYC, Intel Xeon).", "rough r²SCAN bands, with their saddles and descents, in our DFT code, 23 runs (175 atoms): 448 to 6,461 s each on 4 vCPUs (AMD EPYC, Intel Xeon).", "r²SCAN saddle search and single point, in our DFT code, 2 runs (175 atoms): 232 to 250 s each on 8 vCPUs (AMD EPYC).", "single points in HSE06, DD-PBE0, HISS, with the search for lower states, in our DFT code, 4 runs (175 atoms): 39 to 77 s each on one H100.", "HSE06 saddle search and single point, in our DFT code, 2 runs (175 atoms): 35 to 38 s each on one H100.", "r²SCAN relaxation and single point, in our DFT code, 2 runs (175 atoms): 184 to 230 s each on 8 vCPUs (AMD EPYC).", "HSE06 relaxation and single point, in our DFT code, 2 runs (175 atoms): 25 to 29 s each on one H100.", "the whole cell's rough r²SCAN force constants, by finite differences, in our DFT code, 3 runs (175 atoms): 216 to 253 s each on one H100."]}